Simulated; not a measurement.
{"property": "local vibrational modes of a defect", "host": "silicon", "formula": "Si", "defect": "S on a site of Si paired with an interstitial F", "symbol": "S_Si–F_i", "charge": "+1", "space_group_of_the_host": "Fd-3m", "series": ["Local modes of an interstitial F paired with another defect, in silicon", "Local modes of S_Si–F_i in silicon, by charge", "Local modes of S_Si–F_i(+1) across hosts"], "method": "Every value is calculated by DFT, and not measured, in the plane-wave PAW program VASP 6.6.1, and is in the meta-GGA r²SCAN unless it's under another method's name. The cell has 216 sites, on the lattice of r²SCAN in our DFT code, with one mean-value k-point, a cutoff of 500 eV and the PAW files F_GW_new, S_GW and Si. Its charge has a uniform background, and its forces no correction for that. Each run began with a rough one in PBEsol, from neutral atoms, whose mismatch in charge can set off a BRMIX warning there. The form and spin that it starts from were the lowest at this charge in HSE06, in a search of many sites, shapes and spins in our DFT code, on an earlier build, in which this charge is stable for some Fermi levels. That leaves out states whose carrier spreads into the host's bands. Such a search misses a lower form in about 4% of cases. r²SCAN relaxed that start, and moved each light atom (F#2 and S#1) by ±0.02 Å along three axes. The other force constants began as the perfect supercell's in r²SCAN, with guessed springs for new bonds. Those that a local mode needs were then calculated, by further moves along it, until at least 95% of it lay along calculated moves. That analysis is by our own code. To compare methods, r²SCAN, the screened hybrid HSE06 and the GGAs PBEsol and RPBE were each set to relax the defect in a cell of 64 sites with one k-point, and to move it there along the highest of those modes, up to three (only the highest of a degenerate set), allowing for a small change in their shape. All keep that one lattice. Each method's own would change its values. There is no dispersion term, spin–orbit coupling, temperature or zero-point expansion of the lattice.", "lab_check": "For modes of heavier atoms, r²SCAN passed a check against 45 measured lines in semiconductors, with none in an oxide. It found no mode for one. Its harmonic values of the rest were 2.0% off on average and 9% at worst, and its changes between defects in one host were 8% off, with the right sign in 269 of the 270 that were over 3%. HSE06 was about 2% off, and PBEsol and RPBE 3 to 4% too low. Over both H and heavier atoms, 45 isotope shifts were 4.6% off. Most of the measured lines were read in abstracts, reviews and tables, and no mode in a gap of the host's bands was among them.", "known_error": "In four defects in silicon, a 2×2×2 k-mesh changed the local modes in this cell by at most 1.3%. But it changed the two of H beside Pt by 6% and 25%, and H beside Ag didn't converge on it, so a defect with a deep level and a soft bond can be much further off. Harder PAW files at 950 eV changed 115 defects' modes by 0.5% on average and 7% at most. Moving every atom changed three defects' by at most 0.2%. A mode near a band's edge can count as local in one cell and not in another, and one can be missed if it's weakly localised, above all in a gap, or if it lies mostly on a displaced neighbour. Under 1,000 cm⁻¹ HSE06's values, which come from its forces, are now and then rough. ", "definitions": "A local mode here lies outside the perfect crystal's phonon bands (over 1% above their top, or in a gap and 2.5% clear of them), and has at least 30% of its kinetic energy on the light atoms and their neighbours. The defect's other atoms may have modes of their own, which are given apart, and only where they were calculated and lie over 2% above the bands. The point group is that of the atoms within about 3 Å of the defect, to 0.05 Å. Modes that it makes degenerate are given as one, at their mean, since the cell's shape and its k-points can split them, and can lower the point group too. Wavenumbers are harmonic unless they're called anharmonic, and are for each element's commonest isotope. Whether a mode shows in infrared absorption or Raman scattering isn't calculated. A light atom's force constants and own wavenumbers are with every other atom held, along its three principal axes, and aren't lines of a spectrum. Its quartiles are those of the wavenumbers among which its kinetic energy along that axis is shared once all atoms move. Inside the host's bands these are rough, since they rest mostly on the perfect crystal's force constants, and are no sharp lines. A small v is a vacancy.", "structure_in_r²SCAN": {"shape": "One S lies between the sites, with 3 Si at 2.29 to 2.31 Å and 1 F at 2.47 Å. One F lies between the sites, with 1 Si at 1.62 Å. A 4-fold site of Si is empty, 1.23 Å from the S and 1.25 Å from the F. Those two atoms are 2.47 Å apart.", "point_group": "C1", "atoms_Å": {"S#1": "0.000 0.000 0.000", "F#2": "1.382 -1.202 -1.659", "Si#3": "2.334 -2.281 -2.401", "Si#4": "-0.763 -2.022 0.745", "Si#5": "2.030 0.774 0.738", "Si#6": "-0.756 0.774 -2.036"}, "largest_force_left_eV/Å": 0.007}, "electrons_in_r²SCAN": {"net_spin_μB": 0, "least_gap_within_one_spin_at_the_k_point_eV": 1.01, "energies_of_other_net_spins_above_it_unrelaxed_with_64_sites_and_one_k_point_eV": {"2 μB": 1.2}}, "top_of_the_host's_phonon_bands_in_r²SCAN": "519 cm⁻¹, from the force constants of a perfect cell of 216 sites.", "local_modes": [{"r²SCAN_wavenumber_cm⁻¹": 826, "degeneracy": 1, "lies": "59% above the host's phonon bands", "motion": "It mainly stretches Si#3–F#2.", "shares_of_its_kinetic_energy": {"F#2": 0.63, "Si#3": 0.36}, "moves_for_a_longest_of_1": {"S#1": "0.03 -0.02 -0.04", "F#2": "-0.59 0.64 0.49", "Si#3": "0.37 -0.42 -0.28"}, "changes_of_bonds_with_those_moves": {"F#2–Si#3": 1.62, "S#1–F#2": -1.02}, "direction_of_F#2's_move": "6° from a ⟨111⟩ direction", "isotopes_in_r²SCAN": [{"change": "³⁰Si in place of ²⁸Si at Si#3", "wavenumber_cm⁻¹": 816, "shift_cm⁻¹": -10.0}], "by_method_with_64_sites_and_one_k_point_cm⁻¹": {"r²SCAN": 829, "HSE06": 840, "PBEsol": 782, "RPBE": 785}, "methods'_range_as_%_of_their_mean": 7.1}], "light_atoms_in_r²SCAN": [{"atom": "F#2", "neighbours_Å": {"Si#3": 1.619}, "principal_axes": [{"axis": "-0.59 0.64 0.50", "force_constant_eV/Å²": 31.9, "own_wavenumber_cm⁻¹": 676, "quartiles_cm⁻¹": [310, 830, 830]}, {"axis": "-0.12 -0.68 0.72", "force_constant_eV/Å²": 1.01, "own_wavenumber_cm⁻¹": 120, "quartiles_cm⁻¹": [30, 30, 140]}, {"axis": "0.80 0.36 0.48", "force_constant_eV/Å²": 0.73, "own_wavenumber_cm⁻¹": 102, "quartiles_cm⁻¹": [0, 0, 110]}]}, {"atom": "S#1", "neighbours_Å": {"Si#4": 2.286, "Si#5": 2.294, "Si#6": 2.306, "F#2": 2.471}, "principal_axes": [{"axis": "0.67 0.70 -0.24", "force_constant_eV/Å²": 10.5, "own_wavenumber_cm⁻¹": 298, "quartiles_cm⁻¹": [200, 290, 360]}, {"axis": "-0.43 0.11 -0.90", "force_constant_eV/Å²": 10.0, "own_wavenumber_cm⁻¹": 292, "quartiles_cm⁻¹": [200, 290, 340]}, {"axis": "0.60 -0.70 -0.37", "force_constant_eV/Å²": 7.92, "own_wavenumber_cm⁻¹": 260, "quartiles_cm⁻¹": [190, 270, 300]}]}], "bonds_by_method_with_64_sites_and_one_k_point_Å": {"F#2–Si#3": {"r²SCAN": 1.619, "HSE06": 1.614, "PBEsol": 1.636, "RPBE": 1.641}, "mean from S#1 to Si#4, Si#5 and Si#6": {"r²SCAN": 2.297, "HSE06": 2.296, "PBEsol": 2.305, "RPBE": 2.31}}, "host_crystal": {"primitive_cell_Å": ["0.0000 2.7221 -2.7221", "-2.7221 -2.7221 0.0000", "0.0000 2.7221 2.7221"], "supercell_matrices": {"216 sites": [[-3, -6, -3], [-3, 0, 3], [-3, 0, -3]], "64 sites": [[-2, -4, -2], [-2, 0, 2], [-2, 0, -2]]}}, "run_times": ["r²SCAN relaxation, force constants and local modes, in VASP, in the main cell (217 atoms): 6,642 s on 32 vCPUs (AMD EPYC).", "r²SCAN relaxation and displacements, in VASP, in the small cell (65 atoms): 319 s on 16 vCPUs (AMD EPYC).", "HSE06 relaxation and displacements, in VASP, in the small cell (65 atoms): 960 s on 16 vCPUs (Intel Xeon).", "PBEsol relaxation and displacements, in VASP, in the small cell (65 atoms): 285 s on 16 vCPUs (AMD EPYC).", "RPBE relaxation and displacements, in VASP, in the small cell (65 atoms): 140 s on 16 vCPUs (AMD EPYC).", "r²SCAN single point at another spin, in VASP, in the small cell (65 atoms): 71 s on 16 vCPUs (AMD EPYC)."]}